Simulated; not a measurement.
{"formula": "LaInCl4", "space_group": "Pnma", "property": "Bader charges", "method": {"name": "r²SCAN+rVV10, with Bader's analysis of the density", "program": "our DFT code", "known_error": "In our tests on over 100 crystals, our DFT code's and VASP's mean charges of an element differed by 0.01 e in the median, and by about 0.3 e at most, in perchlorates, where our DFT code's match a calculation with all the electrons."}, "notes": ["A Bader charge is not an oxidation state: in a salt it's usually smaller, and in an alloy it also counts how the atoms share the space.", "Our own script averages the atoms' charges, and gives any maximum of the density on a bond between two like atoms of a non-metal or metalloid to those atoms.", "The remaining notes are on the crystal's structure and ground state.", "The gap of a halide in r²SCAN+rVV10 is typically 25 to 35% too narrow, by our tests."], "structure": {"cell": {"a": 7.692, "b": 4.335, "c": 19.118}, "sites": [["La", "4c", 0.2486, 0.25, 0.0603], ["In", "4c", 0.2889, 0.25, 0.7921], ["Cl", "4c", 0.3569, 0.25, 0.461], ["Cl", "4c", 0.4036, 0.25, 0.6394], ["Cl", "4c", 0.4129, 0.25, 0.1991], ["Cl", "4c", 0.4914, 0.25, 0.9363]], "relaxed_in": "r²SCAN+rVV10", "starting_structure": "a guess, made by putting other elements into another crystal's structure, and relaxing or resizing it with learned potentials"}, "values": {"mean_charges_e": {"La": 2.13, "In": 0.82, "Cl": -0.74}, "mean_basin_volumes_Å3": {"La": 19.7, "In": 28.7, "Cl": 27.7}}, "ground_state": {"method": "r²SCAN+rVV10", "program": "our DFT code", "energy_above_hull_meV_per_atom": 3, "magnetic_order": "none"}, "run_times": {"this_property": ["Our DFT code, r²SCAN+rVV10 single point with Bader charges (24 atoms, 64 k-points): 19 s on 16 vCPUs (Intel Xeon)."]}}